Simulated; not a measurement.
{"material": "Fm-3m PbS(111) on R-3 ZnGeO₃(0001)", "family": "junctions of semiconductors and insulators", "design": {"substrate": "ZnGeO3", "film": "PbS", "fit": 1}, "method": "One abrupt interface between two stoichiometric slabs in vacuum, at 0 K, with the film strained to the substrate. Indices are on the axes of each space group's standard setting. Each crystal was relaxed beforehand in r²SCAN+rVV10 in VASP. The learned potential PET-MAD ranked its faces and endings, and with D3 chose the arrangement, and but for magnetic metals and some other magnets set the film's thinning and inner displacements and each slab's far face, which DFT holds as they are. r²SCAN+rVV10 in our DFT code (PAW, 480 eV, dipole correction) relaxed up to 6 Å on each side of the interface, and the same atoms of each slab alone, for up to three pairs of endings. The values are those of the pair with the highest work of separation less the cost of its two cuts, which is the potential's less what the bare slabs gain in DFT. Band edges are those of the unstrained bulk crystals in HSE06, plus any spin–orbit shift, lined up by the atoms' potentials in each slab's middle, and followed to the interface along any field there. The spin–orbit shifts of PbS are HSE06's own, on that build. They're how far the whole zone's edges move, against the mean potential, when the coupling is turned on. The spin–orbit shifts of ZnGeO₃ are from r²SCAN in VASP.", "check_against_measurements": {"summary": "The valence offsets were compared with published measurements on 103 pairs, whatever face was measured, and the conduction offsets on 40, many of them derived from measured gaps. They were 0.91 and 0.93 eV off (root mean square). Half of the valence offsets were within 0.38 eV, but 19 missed by over 1 eV, and the worst by 3.9 eV. Sorted afterwards, those with a face that is said to be made neutral by a partly filled plane, or with a warning of a field, did no better than predicting no change, and those with a gap of over 6 eV were about 1.2 eV off. The work and the dipole are unchecked. About a fifth of the library was added after this comparison: most of its magnets, ordered alloys and semimetals, every crystal of over 24 atoms, and those with Pr, Nd or a noble gas.", "properties": {"valence offset": {"bar": "missed, with a mean error in a change of 0.92 eV, against a bar of 0.35 and 1.76 for predicting no change", "least_change_taken_as_resolved": "0.95 eV"}, "conduction offset": {"bar": "missed, with a mean error in a change of 0.70 eV, against a bar of 0.35 and 1.42 for predicting no change", "least_change_taken_as_resolved": "0.95 eV"}}}, "known_limit": "Our DFT code often warns that a k-mesh, which is shifted off Γ, lacks the crystal's symmetry. For 107 bulk crystals with that warning, the HSE06 gaps were within 0.1 eV of VASP's. Its effect on the slabs is untested.", "warnings": ["Nothing tests how far the two crystals would react in time, or whether this interface could be grown. Other faces, endings or oxygen contents can give very different values."], "caution": "Some of these results are doubtful; see the notes after them.", "substrate": {"formula": "ZnGeO3", "space_group": "R-3", "lattice_lengths_A": [4.965, 4.965, 13.788], "face": "(0001)", "cells_in_the_ending": 1, "outer_planes_before_relaxing": "Zn, O₃ at 0.8 Å, Ge₂ at 1.8 Å, O₃ at 2.9 Å", "on_the_relaxed_bare_face": "each element's outermost atom lies at a depth of 0.0 Å for Zn, 0.3 Å for O and 1.2 Å for Ge", "hse06_gap_eV": 4.44, "r2scan_rvv10_gap_without_spin_orbit_coupling_eV": 3.2, "spin_orbit_coupling_included": true, "bare_ionisation_energy_eV": 7.68, "bare_electron_affinity_eV": 3.24}, "film": {"formula": "PbS", "space_group": "Fm-3m", "lattice_lengths_A": [5.944, 5.944, 5.944], "face": "(111)", "cells_in_the_ending": 2, "outer_planes_before_relaxing": "Pb, S₂ at 1.7 Å", "on_the_relaxed_bare_face": "each element's outermost atom lies at a depth of 0.0 Å for Pb and 1.3 Å for S", "note": "The lattice lengths are the unstrained crystal's, and the bare levels the strained film's.", "hse06_gap_eV": 0.3, "r2scan_rvv10_gap_without_spin_orbit_coupling_eV": 0.59, "spin_orbit_coupling_included": true, "bare_ionisation_energy_eV": 4.08, "bare_electron_affinity_eV": 3.78}, "fit": "4 cells of PbS(111) on 3 of ZnGeO₃(0001), with [10-1] along [10-10], in 64.1 Å² and 176 atoms; the film is strained by +2.3% and +2.3% in the plane and −2.8% along its normal", "values": {"valence_offset_eV": 2.9, "conduction_offset_eV": -1.25, "work_of_separation_J_per_m2": 0.76, "shortest_distance_across_A": 2.33, "interface_dipole_eV": -0.71, "alignment": "straddling (type I), with the lower conduction edge in PbS and the higher valence edge in PbS"}, "standard_errors": {}, "definitions": {"valence_offset_eV": "The film's valence edge less the substrate's.", "conduction_offset_eV": "The film's conduction edge less the substrate's.", "work_of_separation_J_per_m2": "The energy to part the interface into two relaxed slabs, with the film still strained.", "shortest_distance_across_A": "The shortest distance between an atom of the substrate and one of the film.", "interface_dipole_eV": "How far joining raises the film's levels against the substrate's, from where a common vacuum level puts them."}, "search": ["the learned potential PET-MAD, with D3's dispersion, relaxed 32 placings, and has a work of separation of 0.72 J/m² for this one", "ZnGeO₃ ends, before relaxing and in one cell of its face, in Zn, O₃ at 0.8 Å, Ge₂ at 1.8 Å, O₃ at 2.9 Å", "PbS(111) is made neutral by a partly filled outer plane, and ends, before relaxing and in 2 cells of its face, in Pb, S₂ at 1.7 Å"], "other_endings": [], "bonding": "shortest distance across 2.33 Å (S–Zn, the film's atom first); contacts within 1.17 times their covalent radii and 0.7 Å of both atoms' shortest: S–Zn 4.7 per nm² at 2.33–2.36 Å", "structure": {"cell_A": [[0.0, 8.6, 0.0], [-7.448, -4.3, 0.0], [0.0, 0.0, 56.0]], "symbols": "Zn O O O Ge Ge O O O Zn Zn O O O Ge Ge O O O Zn Zn O O O Ge Ge O O O Zn Zn O O O Ge Ge O O O Zn Zn O O O Ge Ge O O O Zn Zn O O O Ge Ge O O O Zn Zn O O O Ge Ge O O O Zn Zn O O O Ge Ge O O O Zn Zn O O O Ge Ge O O O Zn Zn O O O Ge Ge O O O Zn Zn O O O Ge Ge O O O Zn Zn O O O Ge Ge O O O Zn Pb S S Pb Pb S S Pb Pb S S Pb Pb S S Pb Pb S S Pb Pb S S Pb Pb S S Pb Pb S S Pb Pb S S Pb Pb S S Pb Pb S S Pb Pb S S Pb Pb S S Pb Pb S S Pb", "substrate_atoms": 120, "positions_from_the_learned_potential_A": [[-2.48, 4.3, 7.45], [-3.39, 2.68, 7.73], [-0.95, 1.6, 7.73], [-3.11, 0.02, 7.73], [-4.97, 2.87, 8.69], [-2.48, 1.43, 8.84], [-4.1, 1.6, 9.84], [-6.5, 2.75, 9.84], [-4.3, 4.25, 9.84], [-2.48, 4.3, 10.66], [-4.97, 2.87, 11.55], [-0.86, 1.25, 12.34], [-3.46, 0.12, 12.34], [-3.13, 2.93, 12.34], [-2.48, 1.43, 13.25], [-2.48, 4.3, 13.54], [-1.62, 0.19, 14.45], [-3.99, 1.31, 14.45], [-1.83, 2.8, 14.45], [-4.97, 2.87, 15.23], [-2.48, 1.43, 16.16], [-5.82, 4.11, 16.94], [-3.46, 2.99, 16.94], [-5.62, 1.5, 16.94], [-4.97, 0.0, 17.84], [-4.97, 2.87, 18.14], [-6.59, 3.05, 19.05], [-3.99, 4.18, 19.05], [-4.32, 1.37, 19.05], [-2.48, 1.43, 19.79], [-2.48, 4.29, 20.73], [-3.37, 2.67, 21.54], [-0.96, 1.57, 21.56], [-3.12, 0.05, 21.55], [-4.98, 2.86, 22.45], [-2.48, 1.44, 22.7], [-4.12, 1.52, 23.63], [-6.48, 2.75, 23.64], [-4.3, 4.22, 23.66], [-5.13, -0.1, 24.29], [-4.96, -0.0, 7.45], [-5.87, -1.62, 7.73], [-3.43, 5.9, 7.73], [-5.59, 4.32, 7.73], [-0.0, 2.87, 8.69], [-4.97, 5.73, 8.84], [-6.58, -2.7, 9.84], [-1.53, 2.75, 9.84], [-6.78, -0.05, 9.84], [-4.96, -0.0, 10.66], [-7.45, -1.43, 11.55], [-3.34, 5.55, 12.34], [-5.94, 4.42, 12.34], [-5.62, -1.37, 12.34], [-4.97, 5.73, 13.25], [-4.97, -0.0, 13.54], [-4.11, 4.49, 14.45], [-6.47, -2.99, 14.45], [-4.32, -1.5, 14.45], [-0.0, 2.87, 15.23], [-4.97, 5.73, 16.16], [-0.86, 4.11, 16.94], [-5.94, -1.31, 16.94], [-0.65, 1.5, 16.94], [-7.45, 4.3, 17.84], [-0.0, 2.87, 18.14], [-1.62, 3.05, 19.05], [-6.47, -0.12, 19.05], [-6.8, -2.93, 19.05], [-4.97, -2.86, 19.8], [-4.96, -0.0, 20.74], [-5.82, -1.59, 21.56], [-3.44, 5.85, 21.57], [-5.6, 4.36, 21.53], [-0.01, 2.88, 22.54], [-4.97, 5.73, 22.7], [-6.52, -2.66, 23.65], [-1.57, 2.72, 23.66], [-6.88, 0.0, 23.64], [-7.38, -4.21, 24.35], [-7.45, 4.3, 7.45], [-0.91, 6.98, 7.73], [-5.92, 1.6, 7.73], [-0.62, 4.32, 7.73], [-2.48, 7.17, 8.69], [-0.0, 5.73, 8.84], [-1.62, 5.9, 9.84], [-4.01, -1.55, 9.84], [-1.82, -0.05, 9.84], [-7.45, 4.3, 10.66], [-2.48, -1.43, 11.55], [-5.82, 1.25, 12.34], [-0.97, 4.42, 12.34], [-0.65, 7.23, 12.34], [-7.45, 1.43, 13.25], [-0.0, 8.6, 13.54], [-6.59, 0.19, 14.45], [-1.51, 5.61, 14.45], [-6.8, 2.8, 14.45], [-2.48, 7.17, 15.23], [0.0, 5.73, 16.16], [-3.34, -0.19, 16.94], [-0.97, 7.29, 16.94], [-3.13, 5.8, 16.94], [-2.48, 4.3, 17.84], [-2.48, 7.17, 18.14], [-4.11, -1.25, 19.05], [-1.51, -0.12, 19.05], [-1.83, 5.67, 19.05], [-0.0, 5.73, 19.79], [-7.44, -4.27, 20.73], [-0.86, 7.01, 21.53], [-5.94, 1.56, 21.52], [-0.67, 4.36, 21.53], [-2.46, 7.17, 22.47], [-0.01, 5.75, 22.68], [-1.58, 5.96, 23.66], [-3.97, -1.57, 23.68], [-1.79, -0.02, 23.66], [-2.38, 4.33, 24.3], [-1.02, 7.87, 48.55], [-2.2, 1.42, 47.25], [-6.33, -0.73, 47.06], [-7.36, 1.42, 45.46], [-3.67, -0.73, 45.47], [-1.32, -0.73, 43.76], [-4.81, 1.42, 43.84], [-6.16, -0.73, 42.11], [-2.44, 1.42, 42.11], [-7.4, 1.42, 40.44], [-3.68, -0.73, 40.44], [-4.92, 1.42, 38.77], [-1.2, 7.87, 38.77], [-6.16, -0.73, 37.11], [-2.44, 1.42, 37.11], [-3.68, -0.73, 35.44], [-7.4, -2.88, 35.44], [-4.92, 1.42, 33.77], [-1.2, 7.87, 33.77], [-2.44, 1.42, 32.1], [-6.16, -0.73, 32.1], [-3.75, -0.67, 30.42], [-7.43, -2.97, 30.38], [-1.16, -0.61, 28.91], [-4.8, 1.27, 28.84], [-2.46, 1.39, 27.42], [-5.33, -0.55, 26.6], [-2.63, -1.12, 25.77], [-1.02, 3.57, 48.55], [-2.2, 5.72, 47.25], [-6.33, 3.57, 47.06], [-7.36, -2.88, 45.46], [-3.67, 3.57, 45.47], [-1.32, 3.57, 43.76], [-4.81, 5.72, 43.84], [-6.16, 3.57, 42.11], [-2.44, 5.72, 42.11], [-7.4, -2.88, 40.44], [-3.68, 3.57, 40.44], [-4.92, 5.72, 38.77], [-1.2, 3.57, 38.77], [-6.16, 3.57, 37.11], [-2.44, 5.72, 37.11], [-3.68, 3.57, 35.44], [-7.4, 1.42, 35.44], [-4.92, 5.72, 33.77], [-1.2, 3.57, 33.77], [-2.44, 5.72, 32.1], [-6.16, 3.57, 32.1], [-3.54, 3.57, 30.37], [-7.41, 1.44, 30.65], [-1.36, 3.53, 28.64], [-5.16, -2.85, 28.15], [-2.9, 4.79, 26.59], [-6.89, 4.2, 26.65], [-4.73, 2.76, 25.72]], "relaxed_positions_A": [[-2.48, 4.3, 7.45], [-3.39, 2.68, 7.73], [-0.95, 1.6, 7.73], [-3.11, 0.02, 7.73], [-4.97, 2.87, 8.69], [-2.48, 1.43, 8.84], [-4.1, 1.6, 9.84], [-6.5, 2.75, 9.84], [-4.3, 4.25, 9.84], [-2.48, 4.3, 10.66], [-4.97, 2.87, 11.55], [-0.86, 1.25, 12.34], [-3.46, 0.12, 12.34], [-3.13, 2.93, 12.34], [-2.48, 1.43, 13.25], [-2.48, 4.3, 13.54], [-1.62, 0.19, 14.45], [-3.99, 1.31, 14.45], [-1.83, 2.8, 14.45], [-4.97, 2.87, 15.23], [-2.48, 1.43, 16.16], [-5.82, 4.11, 16.94], [-3.46, 2.99, 16.94], [-5.62, 1.5, 16.94], [-4.97, 0.0, 17.84], [-4.97, 2.87, 18.14], [-6.59, 3.05, 19.05], [-3.99, 4.18, 19.05], [-4.32, 1.37, 19.05], [-2.48, 1.43, 19.81], [-2.48, 4.29, 20.76], [-3.37, 2.67, 21.53], [-0.96, 1.57, 21.54], [-3.12, 0.05, 21.55], [-4.98, 2.86, 22.46], [-2.48, 1.44, 22.71], [-4.12, 1.52, 23.62], [-6.49, 2.75, 23.63], [-4.29, 4.22, 23.65], [-5.12, -0.11, 24.31], [-4.96, -0.0, 7.45], [-5.87, -1.62, 7.73], [-3.43, 5.9, 7.73], [-5.59, 4.32, 7.73], [-0.0, 2.87, 8.69], [-4.97, 5.73, 8.84], [-6.58, -2.7, 9.84], [-1.53, 2.75, 9.84], [-6.78, -0.05, 9.84], [-4.96, -0.0, 10.66], [-7.45, -1.43, 11.55], [-3.34, 5.55, 12.34], [-5.94, 4.42, 12.34], [-5.62, -1.37, 12.34], [-4.97, 5.73, 13.25], [-4.97, 0.0, 13.54], [-4.11, 4.49, 14.45], [-6.47, -2.99, 14.45], [-4.32, -1.5, 14.45], [0.0, 2.87, 15.23], [-4.97, 5.73, 16.16], [-0.86, 4.11, 16.94], [-5.94, -1.31, 16.94], [-0.65, 1.5, 16.94], [-7.45, 4.3, 17.84], [0.0, 2.87, 18.14], [-1.62, 3.05, 19.05], [-6.47, -0.12, 19.05], [-6.8, -2.93, 19.05], [-4.97, -2.86, 19.82], [-4.96, -0.0, 20.76], [-5.82, -1.6, 21.55], [-3.44, 5.86, 21.55], [-5.6, 4.36, 21.52], [-0.01, 2.88, 22.53], [-4.96, 5.73, 22.71], [-6.53, -2.66, 23.63], [-1.57, 2.73, 23.65], [-6.87, -0.0, 23.62], [-7.38, -4.22, 24.37], [-7.45, 4.3, 7.45], [-0.91, 6.98, 7.73], [-5.92, 1.6, 7.73], [-0.62, 4.32, 7.73], [-2.48, 7.17, 8.69], [-0.0, 5.73, 8.84], [-1.62, 5.9, 9.84], [-4.01, -1.55, 9.84], [-1.82, -0.05, 9.84], [-7.45, 4.3, 10.66], [-2.48, -1.43, 11.55], [-5.82, 1.25, 12.34], [-0.97, 4.42, 12.34], [-0.65, 7.23, 12.34], [-7.45, 1.43, 13.25], [0.0, 8.6, 13.54], [-6.59, 0.19, 14.45], [-1.51, 5.61, 14.45], [-6.8, 2.8, 14.45], [-2.48, 7.17, 15.23], [0.0, 5.73, 16.16], [-3.34, -0.19, 16.94], [-0.97, 7.29, 16.94], [-3.13, 5.8, 16.94], [-2.48, 4.3, 17.84], [-2.48, 7.17, 18.14], [-4.11, -1.25, 19.05], [-1.51, -0.12, 19.05], [-1.83, 5.67, 19.05], [-0.0, 5.73, 19.81], [-7.44, -4.28, 20.76], [-0.87, 7.01, 21.52], [-5.93, 1.57, 21.51], [-0.67, 4.36, 21.52], [-2.46, 7.17, 22.48], [-0.0, 5.75, 22.68], [-1.58, 5.95, 23.64], [-3.98, -1.57, 23.67], [-1.79, -0.02, 23.66], [-2.38, 4.33, 24.33], [-1.03, 7.88, 48.56], [-2.21, 1.43, 47.26], [-6.34, -0.72, 47.07], [-7.36, 1.43, 45.48], [-3.68, -0.72, 45.48], [-1.33, -0.72, 43.77], [-4.82, 1.43, 43.85], [-6.17, -0.72, 42.12], [-2.45, 1.43, 42.12], [-7.41, 1.43, 40.46], [-3.69, -0.72, 40.46], [-4.93, 1.43, 38.79], [-1.21, 7.88, 38.79], [-6.17, -0.72, 37.12], [-2.45, 1.43, 37.12], [-3.69, -0.72, 35.45], [-7.41, -2.87, 35.45], [-4.93, 1.43, 33.78], [-1.21, 7.88, 33.78], [-2.45, 1.43, 32.11], [-6.17, -0.72, 32.11], [-3.77, -0.68, 30.41], [-7.43, -2.97, 30.35], [-1.18, -0.63, 28.93], [-4.81, 1.29, 28.88], [-2.47, 1.39, 27.42], [-5.32, -0.54, 26.6], [-2.62, -1.1, 25.81], [-1.03, 3.58, 48.56], [-2.21, 5.73, 47.26], [-6.34, 3.58, 47.07], [-7.36, -2.87, 45.48], [-3.68, 3.58, 45.48], [-1.33, 3.58, 43.77], [-4.82, 5.73, 43.85], [-6.17, 3.58, 42.12], [-2.45, 5.73, 42.12], [-7.41, -2.87, 40.46], [-3.69, 3.58, 40.46], [-4.93, 5.73, 38.79], [-1.21, 3.58, 38.79], [-6.17, 3.58, 37.12], [-2.45, 5.73, 37.12], [-3.69, 3.58, 35.45], [-7.41, 1.43, 35.45], [-4.93, 5.73, 33.78], [-1.21, 3.58, 33.78], [-2.45, 5.73, 32.11], [-6.17, 3.58, 32.11], [-3.56, 3.59, 30.34], [-7.41, 1.45, 30.63], [-1.36, 3.53, 28.64], [-5.17, -2.85, 28.17], [-2.9, 4.78, 26.58], [-6.89, 4.18, 26.65], [-4.7, 2.73, 25.76]], "largest_force_eV_per_A": 0.063}, "notes_on_the_results": {"warnings": ["PbS's bare levels, and so the dipole, are those of its partly filled plane, and may be far from a real surface's. So may the line-up, where the crystals hardly bond.", "Spin–orbit coupling may close or invert PbS's gap, so its edges may be out by a few tenths of an eV.", "The joined cell has rearranged, moving an atom of Pb in PbS by 1.4 Å, and another search could end elsewhere.", "The comparison with measurements had no search of the whole zone, and took every spin–orbit shift from r²SCAN, so it doesn't test how the edges of PbS are found here."]}, "run_times": ["structure search with the learned potential PET-MAD and D3 (176 atoms): 621 s on 16 vCPUs (AMD EPYC).", "r²SCAN+rVV10 potentials and edges of a bulk crystal in our DFT code, 2 runs (2 to 10 atoms): 5 s each on 16 vCPUs (AMD EPYC).", "HSE06 band edges of a bulk crystal in our DFT code, 2 runs (2 to 10 atoms): 8 to 26 s each on 16 vCPUs (AMD EPYC, Intel Xeon).", "r²SCAN+rVV10 relaxation of a slab in our DFT code, 3 runs (56 to 176 atoms): 72 to 441 s each on 16 vCPUs (Intel Xeon).", "r²SCAN+rVV10 single point of a slab in our DFT code (176 atoms): 239 s on 60 vCPUs (AMD EPYC).", "r²SCAN+rVV10 single point of a slab in our DFT code, 2 runs (56 to 120 atoms): 127 to 163 s each on 16 vCPUs (Intel Xeon).", "HSE06 band edges of ZnGeO₃, at listed points and over the zone, in our DFT code (10 atoms): 15 s on 16 vCPUs (AMD EPYC).", "HSE06 band edges of PbS, at listed points and over the zone, in our DFT code (2 atoms): 9 s on 16 vCPUs (AMD EPYC).", "HSE06 band edges of PbS over the zone, without and with spin–orbit coupling, each started from r²SCAN, in our DFT code (2 atoms): 54 s on 16 vCPUs (Intel Xeon)."]}